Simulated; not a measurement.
{"formula": "SrAg4Bi2", "space_group": "R-3m", "property": "Bader charges", "method": {"name": "r²SCAN, with Bader's analysis of the density", "program": "our DFT code", "known_error": "In our tests on over 100 crystals, our DFT code's and VASP's mean charges of an element differed by 0.01 e in the median, and by about 0.3 e at most, in perchlorates, where our DFT code's match a calculation with all the electrons."}, "notes": ["Sites are numbered by element in the order of the structure's list, and are given only where an element's atoms differ by 0.05 e or more.", "A Bader charge is not an oxidation state: in a salt it's usually smaller, and in an alloy it also counts how the atoms share the space.", "Our own script averages the atoms' charges, and gives any maximum of the density on a bond between two like atoms of a non-metal or metalloid to those atoms.", "Electrons between the atoms, as in an electride, count as an atom's unless the density has a maximum there.", "The values leave out spin–orbit coupling."], "structure": {"cell": {"a": 4.836, "c": 25.594}, "sites": [["Sr", "3a", 0, 0, 0], ["Ag", "6c", 0, 0, 0.1425], ["Ag", "6c", 0, 0, 0.4417], ["Bi", "6c", 0, 0, 0.2568]], "relaxed_in": "r²SCAN", "starting_structure": "a guess, made by putting other elements into another crystal's structure, and relaxing or resizing it with learned potentials"}, "values": {"mean_charges_e": {"Sr": 1.39, "Ag": -0.05, "Bi": -0.59}, "charges_of_unlike_sites_e": {"Ag1": 0.01, "Ag2": -0.1}, "mean_basin_volumes_Å3": {"Sr": 21.0, "Ag": 20.5, "Bi": 35.0}}, "ground_state": {"method": "r²SCAN", "program": "our DFT code", "energy_above_hull_meV_per_atom": 61, "magnetic_order": "none"}, "run_times": {"this_property": ["Our DFT code, r²SCAN single point with Bader charges (7 atoms, 500 k-points): 18 s on 4 vCPUs (AMD EPYC)."]}}